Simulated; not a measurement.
{"material": "P6₃mc InN(11-20) on Ibam SiSe₂(010)", "family": "junctions of semiconductors and insulators", "design": {"substrate": "SiSe2", "film": "InN", "fit": 1}, "method": "One abrupt interface between two stoichiometric slabs in vacuum, at 0 K, with the film strained to the substrate. Indices are on the axes of each space group's standard setting. Each crystal was relaxed beforehand in r²SCAN+rVV10 in VASP. The learned potential PET-MAD ranked its faces and endings, and with D3 chose the arrangement, and but for magnetic metals and some other magnets set the film's thinning and inner displacements and each slab's far face, which DFT holds as they are. r²SCAN+rVV10 in our DFT code (PAW, 480 eV, dipole correction) relaxed up to 6 Å on each side of the interface, and the same atoms of each slab alone, for up to three pairs of endings. The values are those of the pair with the highest work of separation less the cost of its two cuts, which is the potential's less what the bare slabs gain in DFT. Band edges are those of the unstrained bulk crystals in HSE06, plus any spin–orbit shift from r²SCAN in VASP, lined up by the atoms' potentials in each slab's middle, and followed to the interface along any field there.", "check_against_measurements": {"summary": "The valence offsets were compared with published measurements on 103 pairs, whatever face was measured, and the conduction offsets on 40, many of them derived from measured gaps. They were 0.91 and 0.93 eV off (root mean square). Half of the valence offsets were within 0.38 eV, but 19 missed by over 1 eV, and the worst by 3.9 eV. Sorted afterwards, those with a face that is said to be made neutral by a partly filled plane, or with a warning of a field, did no better than predicting no change, and those with a gap of over 6 eV were about 1.2 eV off. The work and the dipole are unchecked. About a fifth of the library was added after this comparison: most of its magnets, ordered alloys and semimetals, every crystal of over 24 atoms, and those with Pr, Nd or a noble gas.", "properties": {"valence offset": {"bar": "missed, with a mean error in a change of 0.92 eV, against a bar of 0.35 and 1.76 for predicting no change", "least_change_taken_as_resolved": "0.95 eV"}, "conduction offset": {"bar": "missed, with a mean error in a change of 0.70 eV, against a bar of 0.35 and 1.42 for predicting no change", "least_change_taken_as_resolved": "0.95 eV"}}}, "known_limit": "Our DFT code often warns that a k-mesh, which is shifted off Γ, lacks the crystal's symmetry. For 107 bulk crystals with that warning, the HSE06 gaps were within 0.1 eV of VASP's. Its effect on the slabs is untested.", "warnings": ["Nothing tests how far the two crystals would react in time, or whether this interface could be grown. Other faces, endings or oxygen contents can give very different values."], "caution": "Some of these results are doubtful; see the notes after them.", "substrate": {"formula": "SiSe2", "space_group": "Ibam", "lattice_lengths_A": [6.008, 9.642, 5.851], "face": "(010)", "cells_in_the_ending": 1, "outer_planes_before_relaxing": "Se₂, Si₂ at 1.2 Å, Se₂ at 2.4 Å", "on_the_relaxed_bare_face": "each element's outermost atom lies at a depth of 0.0 Å for Se and 1.2 Å for Si", "hse06_gap_eV": 2.66, "r2scan_rvv10_gap_without_spin_orbit_coupling_eV": 2.04, "spin_orbit_coupling_included": true, "bare_ionisation_energy_eV": 6.22, "bare_electron_affinity_eV": 3.56}, "film": {"formula": "InN", "space_group": "P6_3mc", "lattice_lengths_A": [3.54, 3.54, 5.723], "face": "(11-20)", "cells_in_the_ending": 1, "outer_planes_before_relaxing": "In₂N₂, In₂N₂ at 1.8 Å", "on_the_relaxed_bare_face": "each element's outermost atom lies at a depth of 0.0 Å for N and 0.2 Å for In", "note": "The lattice lengths are the unstrained crystal's, and the bare levels the strained film's.", "hse06_gap_eV": 0.68, "r2scan_rvv10_gap_without_spin_orbit_coupling_eV": 0.04, "spin_orbit_coupling_included": true, "bare_ionisation_energy_eV": 5.96, "bare_electron_affinity_eV": 5.27}, "fit": "1 cell of InN(11-20) on 1 of SiSe₂(010), with [0001] along [001], in 35.1 Å² and 76 atoms; the film is strained by +2.2% and −2.0% in the plane and +0.2% along its normal", "values": {"valence_offset_eV": 0.99, "conduction_offset_eV": -0.99, "work_of_separation_J_per_m2": 0.44, "shortest_distance_across_A": 2.98, "interface_dipole_eV": 0.73, "alignment": "straddling (type I), with the lower conduction edge in InN and the higher valence edge in InN"}, "standard_errors": {}, "definitions": {"valence_offset_eV": "The film's valence edge less the substrate's.", "conduction_offset_eV": "The film's conduction edge less the substrate's.", "work_of_separation_J_per_m2": "The energy to part the interface into two relaxed slabs, with the film still strained.", "shortest_distance_across_A": "The shortest distance between an atom of the substrate and one of the film.", "interface_dipole_eV": "How far joining raises the film's levels against the substrate's, from where a common vacuum level puts them."}, "search": ["the learned potential PET-MAD, with D3's dispersion, relaxed 32 placings, and has a work of separation of 0.42 J/m² for this one", "SiSe₂ ends, before relaxing and in one cell of its face, in Se₂, Si₂ at 1.2 Å, Se₂ at 2.4 Å", "InN ends, before relaxing and in one cell of its face, in In₂N₂, In₂N₂ at 1.8 Å"], "other_endings": [], "bonding": "shortest distance across 2.98 Å (In–Se, the film's atom first); contacts within 1.17 times their covalent radii and 0.7 Å of both atoms' shortest: In–Se 5.7 per nm² at 2.98–2.99 Å", "structure": {"cell_A": [[5.851, 0.0, 0.0], [0.0, 6.008, 0.0], [0.0, 0.0, 53.76]], "symbols": "Se Se Si Si Se Se Se Se Si Si Se Se Se Se Si Si Se Se Se Se Si Si Se Se In In N N In In N N In In N N In In N N In In N N In In N N In In N N In In N N In In N N In In N N In In N N In In N N In In N N", "substrate_atoms": 24, "positions_from_the_learned_potential_A": [[5.85, 4.27, 6.65], [2.92, 1.77, 6.64], [4.39, 3.01, 7.87], [1.46, 3.01, 7.87], [5.85, 1.74, 9.07], [2.92, 4.28, 9.08], [2.93, 1.28, 11.53], [0.0, 4.73, 11.53], [1.46, 0.0, 12.73], [4.39, 0.0, 12.73], [2.93, 4.73, 13.93], [0.0, 1.28, 13.93], [0.0, 4.29, 16.36], [2.93, 1.72, 16.36], [4.39, 3.0, 17.55], [1.46, 3.0, 17.55], [0.0, 1.72, 18.75], [2.93, 4.29, 18.75], [2.92, 1.28, 21.15], [5.84, 4.73, 21.15], [1.49, 5.96, 22.34], [4.41, 0.05, 22.34], [2.98, 4.68, 23.49], [0.05, 1.32, 23.49], [4.57, 2.21, 46.88], [1.65, 3.82, 46.87], [2.55, 1.96, 47.12], [5.47, 4.07, 47.12], [4.72, 5.04, 45.36], [1.79, 0.99, 45.36], [2.54, 4.99, 45.32], [5.47, 1.04, 45.33], [4.71, 2.02, 43.53], [1.79, 4.01, 43.53], [2.53, 1.99, 43.56], [5.46, 4.04, 43.56], [4.72, 5.01, 41.78], [1.79, 1.02, 41.78], [2.54, 5.01, 41.78], [5.47, 1.03, 41.78], [4.72, 2.01, 40.01], [1.79, 4.02, 40.01], [2.54, 2.0, 40.01], [5.47, 4.03, 40.01], [4.72, 5.01, 38.23], [1.79, 1.02, 38.23], [2.54, 5.01, 38.23], [5.47, 1.03, 38.23], [4.72, 2.01, 36.46], [1.79, 4.02, 36.46], [2.54, 2.0, 36.46], [5.47, 4.03, 36.46], [4.72, 5.01, 34.69], [1.79, 1.02, 34.69], [2.54, 5.01, 34.69], [5.47, 1.03, 34.69], [4.72, 2.01, 32.91], [1.79, 4.02, 32.91], [2.54, 2.0, 32.91], [5.47, 4.03, 32.91], [4.72, 5.01, 31.14], [1.79, 1.02, 31.14], [2.54, 5.01, 31.14], [5.47, 1.03, 31.14], [4.71, 2.02, 29.39], [1.79, 4.01, 29.39], [2.53, 1.99, 29.36], [5.46, 4.04, 29.36], [4.72, 5.04, 27.55], [1.8, 0.99, 27.55], [2.55, 5.0, 27.61], [5.47, 1.03, 27.61], [4.59, 2.18, 26.03], [1.66, 3.85, 26.03], [2.54, 1.97, 25.81], [5.47, 4.06, 25.81]], "relaxed_positions_A": [[5.85, 4.27, 6.65], [2.92, 1.77, 6.64], [4.39, 3.01, 7.87], [1.46, 3.01, 7.87], [5.85, 1.74, 9.07], [2.92, 4.28, 9.08], [2.93, 1.28, 11.53], [0.0, 4.73, 11.53], [1.46, 0.0, 12.73], [4.39, 0.0, 12.73], [2.93, 4.73, 13.93], [0.0, 1.28, 13.93], [0.0, 4.29, 16.36], [2.93, 1.72, 16.36], [4.39, 3.0, 17.55], [1.46, 3.0, 17.55], [0.0, 1.72, 18.75], [2.93, 4.29, 18.75], [2.95, 1.28, 21.16], [5.87, 4.73, 21.16], [1.52, 5.96, 22.35], [4.45, 0.05, 22.35], [3.01, 4.68, 23.5], [0.08, 1.33, 23.51], [4.57, 2.21, 46.87], [1.64, 3.81, 46.87], [2.54, 1.96, 47.11], [5.46, 4.07, 47.11], [4.71, 5.04, 45.36], [1.79, 0.98, 45.36], [2.54, 4.99, 45.32], [5.46, 1.04, 45.32], [4.71, 2.02, 43.52], [1.78, 4.01, 43.52], [2.52, 1.99, 43.56], [5.45, 4.04, 43.56], [4.71, 5.01, 41.78], [1.79, 1.02, 41.78], [2.53, 5.0, 41.78], [5.46, 1.02, 41.78], [4.71, 2.01, 40.0], [1.79, 4.02, 40.0], [2.53, 2.0, 40.0], [5.46, 4.03, 40.0], [4.71, 5.01, 38.23], [1.79, 1.02, 38.23], [2.53, 5.0, 38.23], [5.46, 1.02, 38.23], [4.71, 2.01, 36.46], [1.79, 4.02, 36.46], [2.53, 2.0, 36.46], [5.46, 4.03, 36.46], [4.71, 5.01, 34.68], [1.79, 1.02, 34.68], [2.53, 5.0, 34.68], [5.46, 1.02, 34.68], [4.71, 2.01, 32.91], [1.79, 4.02, 32.91], [2.53, 2.0, 32.91], [5.46, 4.03, 32.91], [4.71, 5.01, 31.13], [1.79, 1.02, 31.13], [2.53, 5.0, 31.13], [5.46, 1.02, 31.13], [4.7, 2.02, 29.38], [1.78, 4.01, 29.38], [2.52, 1.99, 29.35], [5.45, 4.04, 29.35], [4.71, 5.03, 27.55], [1.78, 0.99, 27.55], [2.53, 4.99, 27.6], [5.46, 1.03, 27.6], [4.57, 2.17, 26.02], [1.64, 3.85, 26.02], [2.52, 1.96, 25.78], [5.44, 4.06, 25.78]], "largest_force_eV_per_A": 0.025}, "notes_on_the_results": {"warnings": ["r²SCAN all but closes InN's gap, so its edges are less sure."]}, "run_times": ["structure search with the learned potential PET-MAD and D3 (76 atoms): 146 s on 16 vCPUs (AMD EPYC).", "r²SCAN+rVV10 potentials and edges of a bulk crystal in our DFT code, 2 runs (4 to 6 atoms): 4 to 6 s each on 16 vCPUs (AMD EPYC).", "HSE06 band edges of a bulk crystal in our DFT code, 2 runs (4 to 6 atoms): 6 to 11 s each on 16 vCPUs (AMD EPYC).", "r²SCAN+rVV10 relaxation of a slab in our DFT code, 3 runs (24 to 76 atoms): 40 to 205 s each on 16 vCPUs (Intel Xeon).", "r²SCAN+rVV10 single point of a slab in our DFT code, 3 runs (24 to 76 atoms): 32 to 138 s each on 16 vCPUs (Intel Xeon)."]}